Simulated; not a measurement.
{"material": "C2/c Ta₂O₅(110) on Fm-3m BaO(100)", "family": "junctions of semiconductors and insulators", "design": {"substrate": "BaO", "film": "Ta2O5", "fit": 1}, "method": "One abrupt interface between two stoichiometric slabs in vacuum, at 0 K, with the film strained to the substrate. Indices are on the axes of each space group's standard setting. Each crystal was relaxed beforehand in r²SCAN+rVV10 in VASP. The learned potential PET-MAD ranked its faces and endings, and with D3 chose the arrangement, and but for magnetic metals and some other magnets set the film's thinning and inner displacements and each slab's far face, which DFT holds as they are. r²SCAN+rVV10 in our DFT code (PAW, 480 eV, dipole correction) relaxed up to 6 Å on each side of the interface, and the same atoms of each slab alone, for up to three pairs of endings. The values are those of the pair with the highest work of separation less the cost of its two cuts, which is the potential's less what the bare slabs gain in DFT. Band edges are those of the unstrained bulk crystals in HSE06, plus any spin–orbit shift from r²SCAN in VASP, lined up by the atoms' potentials in each slab's middle, and followed to the interface along any field there.", "check_against_measurements": {"summary": "The valence offsets were compared with published measurements on 103 pairs, whatever face was measured, and the conduction offsets on 40, many of them derived from measured gaps. They were 0.91 and 0.93 eV off (root mean square). Half of the valence offsets were within 0.38 eV, but 19 missed by over 1 eV, and the worst by 3.9 eV. Sorted afterwards, those with a face that is said to be made neutral by a partly filled plane, or with a warning of a field, did no better than predicting no change, and those with a gap of over 6 eV were about 1.2 eV off. The work and the dipole are unchecked. About a fifth of the library was added after this comparison: most of its magnets, ordered alloys and semimetals, every crystal of over 24 atoms, and those with Pr, Nd or a noble gas.", "properties": {"valence offset": {"bar": "missed, with a mean error in a change of 0.92 eV, against a bar of 0.35 and 1.76 for predicting no change", "least_change_taken_as_resolved": "0.95 eV"}, "conduction offset": {"bar": "missed, with a mean error in a change of 0.70 eV, against a bar of 0.35 and 1.42 for predicting no change", "least_change_taken_as_resolved": "0.95 eV"}}}, "known_limit": "Our DFT code often warns that a k-mesh, which is shifted off Γ, lacks the crystal's symmetry. For 107 bulk crystals with that warning, the HSE06 gaps were within 0.1 eV of VASP's. Its effect on the slabs is untested.", "warnings": ["This is the B form of Ta₂O₅, which is made under pressure, and not the form of usual films.", "Nothing tests how far the two crystals would react in time, or whether this interface could be grown. Other faces, endings or oxygen contents can give very different values."], "substrate": {"formula": "BaO", "space_group": "Fm-3m", "lattice_lengths_A": [5.516, 5.516, 5.516], "face": "(100)", "cells_in_the_ending": 1, "outer_planes_before_relaxing": "BaO, BaO at 2.8 Å", "on_the_relaxed_bare_face": "each element's outermost atom lies at a depth of 0.0 Å for Ba and 0.1 Å for O", "hse06_gap_eV": 3.23, "r2scan_rvv10_gap_without_spin_orbit_coupling_eV": 2.27, "spin_orbit_coupling_included": true, "bare_ionisation_energy_eV": 4.07, "bare_electron_affinity_eV": 0.85}, "film": {"formula": "Ta2O5", "space_group": "C2/c", "lattice_lengths_A": [12.798, 4.838, 5.511], "face": "(110)", "cells_in_the_ending": 1, "outer_planes_before_relaxing": "TaO₂, O₂ at 1.0 Å, TaO at 1.4 Å, TaO at 2.2 Å", "on_the_relaxed_bare_face": "each element's outermost atom lies at a depth of 0.0 Å for O and 0.5 Å for Ta", "note": "The lattice lengths are the unstrained crystal's, and the bare levels the strained film's.", "hse06_gap_eV": 4.69, "r2scan_rvv10_gap_without_spin_orbit_coupling_eV": 3.68, "spin_orbit_coupling_included": true, "bare_ionisation_energy_eV": 7.53, "bare_electron_affinity_eV": 2.84}, "fit": "2 cells of Ta₂O₅(110) on 5 of BaO(100), with [001] along [001], in 76.1 Å² and 182 atoms; the film is strained by +4.2% and −0.5% in the plane and −1.2% along its normal", "values": {"valence_offset_eV": -0.92, "conduction_offset_eV": 0.54, "work_of_separation_J_per_m2": 1.61, "shortest_distance_across_A": 1.92, "interface_dipole_eV": 2.54, "alignment": "straddling (type I), with the lower conduction edge in BaO and the higher valence edge in BaO"}, "standard_errors": {}, "definitions": {"valence_offset_eV": "The film's valence edge less the substrate's.", "conduction_offset_eV": "The film's conduction edge less the substrate's.", "work_of_separation_J_per_m2": "The energy to part the interface into two relaxed slabs, with the film still strained.", "shortest_distance_across_A": "The shortest distance between an atom of the substrate and one of the film.", "interface_dipole_eV": "How far joining raises the film's levels against the substrate's, from where a common vacuum level puts them."}, "search": ["the learned potential PET-MAD, with D3's dispersion, relaxed 32 placings, and has a work of separation of 1.61 J/m² for this one", "BaO ends, before relaxing and in one cell of its face, in BaO, BaO at 2.8 Å", "Ta₂O₅ ends, before relaxing and in one cell of its face, in TaO₂, O₂ at 1.0 Å, TaO at 1.4 Å, TaO at 2.2 Å"], "other_endings": [], "bonding": "shortest distance across 1.92 Å (Ta–O, the film's atom first); contacts within 1.17 times their covalent radii and 0.7 Å of both atoms' shortest: Ta–O 2.6 per nm² at 1.92–1.93 Å, O–Ba 9.2 per nm² at 2.60–3.16 Å", "structure": {"cell_A": [[3.901, 3.901, 0.0], [-11.702, 7.801, 0.0], [0.0, 0.0, 50.4]], "symbols": "Ba O Ba O Ba O Ba O Ba O Ba O Ba O Ba O Ba O Ba O Ba O Ba O Ba O Ba O Ba O Ba O Ba O Ba O Ba O Ba O Ba O Ba O Ba O Ba O Ba O Ba O Ba O Ba O Ba O Ba O Ba O Ba O Ba O Ba O Ba O O Ta O O O Ta O O Ta O O O Ta O O Ta O O O Ta O O Ta O O O Ta O O Ta O O O Ta O O Ta O O O Ta O O Ta O O O Ta O O Ta O O O Ta O O Ta O O O Ta O O Ta O O O Ta O O Ta O O O Ta O O Ta O O O Ta O O Ta O O O Ta O O Ta O O O Ta O O Ta O O O Ta O O Ta O O O Ta O", "substrate_atoms": 70, "positions_from_the_learned_potential_A": [[-7.8, 11.7, 7.19], [-5.86, 9.74, 7.33], [-5.85, 9.76, 9.92], [3.89, 3.9, 9.86], [3.9, 3.9, 12.7], [-5.85, 9.75, 12.7], [-5.85, 9.75, 15.46], [3.9, 3.9, 15.46], [3.9, 3.9, 18.21], [-5.85, 9.75, 18.21], [-5.8, 9.78, 20.94], [-7.78, 11.69, 21.16], [-7.47, 7.88, 23.86], [-5.32, 9.7, 24.49], [-3.9, 7.8, 7.19], [-1.96, 5.84, 7.33], [-1.95, 5.85, 9.92], [-3.91, 7.81, 9.86], [-3.9, 7.8, 12.7], [-1.95, 5.85, 12.7], [-1.95, 5.85, 15.46], [-3.9, 7.8, 15.46], [-3.9, 7.8, 18.21], [-1.95, 5.85, 18.21], [-1.91, 5.76, 20.95], [-3.94, 7.92, 20.94], [-4.14, 4.05, 23.57], [-2.05, 5.55, 23.47], [-7.8, 7.8, 7.19], [-5.86, 5.84, 7.33], [-5.85, 5.85, 9.92], [-7.81, 7.81, 9.86], [-7.8, 7.8, 12.7], [-5.85, 5.85, 12.7], [-5.85, 5.85, 15.46], [-7.8, 7.8, 15.46], [-7.8, 7.8, 18.21], [-5.85, 5.85, 18.21], [-5.86, 5.88, 20.93], [-7.75, 7.86, 21.15], [-3.69, 7.53, 23.98], [-5.81, 6.12, 23.45], [-0.0, 3.9, 7.19], [-9.76, 9.74, 7.33], [1.95, 1.95, 9.92], [-0.01, 3.9, 9.86], [-0.0, 3.9, 12.7], [1.95, 1.95, 12.7], [1.95, 1.95, 15.46], [-0.0, 3.9, 15.46], [-0.0, 3.9, 18.21], [1.95, 1.95, 18.21], [1.89, 1.99, 21.12], [-0.06, 3.84, 20.83], [3.75, 3.89, 24.04], [1.79, 2.3, 23.6], [-3.9, 3.9, 7.19], [-1.96, 1.94, 7.33], [-1.95, 1.95, 9.92], [-3.91, 3.9, 9.86], [-3.9, 3.9, 12.7], [-1.95, 1.95, 12.7], [-1.95, 1.95, 15.46], [-3.9, 3.9, 15.46], [-3.9, 3.9, 18.21], [-1.95, 1.95, 18.21], [-1.97, 1.92, 20.93], [-3.87, 3.78, 20.92], [-0.18, 3.76, 24.4], [-2.62, 2.17, 24.47], [-9.44, 8.39, 43.21], [-5.16, 5.55, 42.65], [-6.53, 6.8, 43.12], [-4.68, 9.31, 42.2], [-6.2, 4.22, 42.07], [-8.24, 7.39, 42.02], [-4.4, 6.5, 41.3], [-7.54, 8.92, 41.18], [-3.91, 8.34, 40.79], [-9.68, 7.21, 40.71], [-7.12, 6.29, 40.34], [-5.44, 8.46, 39.64], [-6.98, 10.09, 39.65], [-2.54, 7.38, 39.6], [-4.88, 5.74, 38.61], [-6.38, 6.91, 38.6], [-7.88, 8.53, 38.55], [-10.0, 6.74, 37.88], [-7.51, 5.84, 37.6], [-3.68, 4.88, 37.4], [-5.71, 7.93, 37.11], [-3.07, 6.46, 36.66], [-5.1, 9.52, 36.36], [-5.17, 4.65, 36.16], [-8.52, 7.66, 35.88], [-6.74, 9.79, 35.25], [-2.39, 7.5, 35.12], [-3.89, 8.69, 35.11], [-6.13, 7.04, 34.21], [-7.63, 8.22, 34.19], [-3.29, 5.93, 34.07], [-5.4, 4.17, 33.43], [-8.76, 7.17, 33.15], [-4.93, 6.21, 32.95], [-6.96, 9.26, 32.66], [-4.32, 7.79, 32.2], [-10.25, 6.95, 31.91], [-6.42, 5.98, 31.71], [-3.92, 5.08, 31.43], [-2.16, 7.19, 30.76], [-3.65, 8.82, 30.71], [-9.06, 6.07, 30.68], [-7.46, 8.24, 29.61], [-3.02, 5.61, 29.69], [-4.62, 7.28, 29.58], [-6.81, 5.5, 28.94], [-4.24, 4.56, 28.71], [-6.12, 7.34, 28.4], [-2.47, 6.7, 28.16], [-5.75, 9.12, 27.77], [-5.65, 4.37, 27.39], [-7.68, 7.44, 26.79], [-5.29, 6.32, 27.03], [-3.43, 8.66, 26.29], [-8.81, 6.06, 26.35], [-10.44, 7.42, 26.2], [-3.58, 4.49, 43.21], [0.69, 1.65, 42.65], [-0.68, 2.9, 43.12], [1.17, 5.41, 42.2], [-0.35, 0.32, 42.07], [-2.39, 3.49, 42.02], [1.45, 2.6, 41.3], [-1.69, 5.02, 41.18], [1.94, 4.44, 40.79], [-3.83, 3.31, 40.71], [-1.27, 2.39, 40.34], [0.41, 4.56, 39.64], [-1.13, 6.19, 39.65], [3.31, 3.48, 39.6], [0.97, 1.84, 38.61], [-0.53, 3.01, 38.6], [-2.03, 4.63, 38.55], [-4.15, 2.84, 37.88], [-1.66, 1.94, 37.6], [-9.53, 8.78, 37.4], [0.14, 4.03, 37.11], [-8.92, 10.37, 36.66], [0.75, 5.62, 36.36], [0.68, 0.75, 36.16], [-2.67, 3.76, 35.88], [-0.89, 5.89, 35.25], [3.46, 3.6, 35.12], [1.96, 4.79, 35.11], [-0.28, 3.14, 34.21], [-1.78, 4.32, 34.19], [-9.14, 9.83, 34.07], [-11.25, 8.07, 33.43], [-2.91, 3.27, 33.15], [0.93, 2.31, 32.95], [-1.11, 5.36, 32.66], [1.53, 3.89, 32.2], [-4.4, 3.05, 31.91], [-0.57, 2.08, 31.71], [-9.77, 8.98, 31.43], [-7.99, 11.1, 30.79], [2.2, 4.94, 30.71], [-3.21, 2.19, 30.67], [-1.6, 4.42, 29.59], [-8.82, 9.5, 29.73], [1.28, 3.4, 29.64], [-0.95, 1.67, 28.97], [-10.06, 8.47, 28.77], [-0.19, 3.52, 28.45], [-8.31, 10.61, 28.22], [0.28, 5.23, 27.69], [0.21, 0.5, 27.51], [-1.68, 3.69, 26.88], [0.6, 2.47, 27.09], [-1.33, 0.91, 26.28], [-2.74, 2.33, 26.37], [-4.47, 3.48, 26.15]], "relaxed_positions_A": [[-7.8, 11.7, 7.19], [-5.86, 9.74, 7.33], [-5.85, 9.76, 9.92], [3.89, 3.9, 9.86], [3.9, 3.9, 12.7], [-5.85, 9.75, 12.7], [-5.85, 9.75, 15.46], [3.9, 3.9, 15.46], [3.9, 3.9, 18.21], [-5.85, 9.75, 18.21], [-5.8, 9.79, 20.94], [-7.78, 11.68, 21.18], [-7.49, 7.89, 23.84], [-5.31, 9.7, 24.47], [-3.9, 7.8, 7.19], [-1.96, 5.84, 7.33], [-1.95, 5.85, 9.92], [-3.91, 7.81, 9.86], [-3.9, 7.8, 12.7], [-1.95, 5.85, 12.7], [-1.95, 5.85, 15.46], [-3.9, 7.8, 15.46], [-3.9, 7.8, 18.21], [-1.95, 5.85, 18.21], [-1.92, 5.77, 20.94], [-3.94, 7.92, 20.96], [-4.15, 4.06, 23.56], [-2.03, 5.56, 23.46], [-7.8, 7.8, 7.19], [-5.86, 5.84, 7.33], [-5.85, 5.85, 9.92], [-7.81, 7.81, 9.86], [-7.8, 7.8, 12.7], [-5.85, 5.85, 12.7], [-5.85, 5.85, 15.46], [-7.8, 7.8, 15.46], [-7.8, 7.8, 18.21], [-5.85, 5.85, 18.21], [-5.86, 5.89, 20.93], [-7.75, 7.85, 21.15], [-3.69, 7.54, 23.95], [-5.82, 6.13, 23.45], [-0.0, 3.9, 7.19], [-9.76, 9.74, 7.33], [1.95, 1.95, 9.92], [-0.01, 3.9, 9.86], [0.0, 3.9, 12.7], [1.95, 1.95, 12.7], [1.95, 1.95, 15.46], [0.0, 3.9, 15.46], [0.0, 3.9, 18.21], [1.95, 1.95, 18.21], [1.89, 1.99, 21.1], [-0.07, 3.84, 20.85], [3.76, 3.9, 24.01], [1.78, 2.28, 23.58], [-3.9, 3.9, 7.19], [-1.96, 1.94, 7.33], [-1.95, 1.95, 9.92], [-3.91, 3.9, 9.86], [-3.9, 3.9, 12.7], [-1.95, 1.95, 12.7], [-1.95, 1.95, 15.46], [-3.9, 3.9, 15.46], [-3.9, 3.9, 18.21], [-1.95, 1.95, 18.21], [-1.97, 1.92, 20.94], [-3.86, 3.78, 20.92], [-0.19, 3.78, 24.34], [-2.61, 2.17, 24.44], [-9.44, 8.38, 43.21], [-5.17, 5.54, 42.65], [-6.53, 6.79, 43.12], [-4.69, 9.3, 42.2], [-6.21, 4.21, 42.07], [-8.24, 7.38, 42.02], [-4.41, 6.49, 41.3], [-7.54, 8.91, 41.18], [-3.92, 8.33, 40.79], [-9.68, 7.2, 40.71], [-7.13, 6.28, 40.34], [-5.44, 8.45, 39.65], [-6.99, 10.08, 39.65], [-2.54, 7.37, 39.6], [-4.88, 5.73, 38.61], [-6.39, 6.9, 38.61], [-7.88, 8.52, 38.56], [-10.01, 6.73, 37.89], [-7.51, 5.83, 37.61], [-3.68, 4.87, 37.41], [-5.71, 7.92, 37.11], [-3.07, 6.45, 36.66], [-5.1, 9.51, 36.37], [-5.17, 4.64, 36.17], [-8.53, 7.65, 35.88], [-6.74, 9.78, 35.25], [-2.4, 7.49, 35.12], [-3.89, 8.68, 35.11], [-6.14, 7.03, 34.21], [-7.64, 8.21, 34.2], [-3.29, 5.92, 34.07], [-5.41, 4.16, 33.43], [-8.76, 7.16, 33.15], [-4.93, 6.2, 32.95], [-6.96, 9.25, 32.66], [-4.32, 7.78, 32.2], [-10.25, 6.94, 31.91], [-6.42, 5.97, 31.71], [-3.92, 5.07, 31.43], [-2.16, 7.19, 30.78], [-3.66, 8.81, 30.69], [-9.07, 6.07, 30.67], [-7.45, 8.24, 29.63], [-3.02, 5.6, 29.69], [-4.63, 7.28, 29.59], [-6.81, 5.5, 28.95], [-4.24, 4.57, 28.71], [-6.12, 7.34, 28.4], [-2.45, 6.7, 28.17], [-5.74, 9.1, 27.76], [-5.65, 4.36, 27.38], [-7.67, 7.43, 26.81], [-5.28, 6.31, 27.03], [-3.41, 8.66, 26.28], [-8.81, 6.07, 26.35], [-10.42, 7.42, 26.2], [-3.59, 4.48, 43.21], [0.69, 1.64, 42.65], [-0.68, 2.89, 43.12], [1.16, 5.4, 42.2], [-0.36, 0.31, 42.07], [-2.39, 3.48, 42.02], [1.44, 2.59, 41.3], [-1.69, 5.01, 41.18], [1.93, 4.43, 40.79], [-3.83, 3.3, 40.71], [-1.28, 2.38, 40.34], [0.41, 4.55, 39.65], [-1.14, 6.18, 39.65], [3.31, 3.47, 39.6], [0.97, 1.83, 38.61], [-0.54, 3.0, 38.61], [-2.03, 4.62, 38.56], [-4.16, 2.83, 37.89], [-1.66, 1.93, 37.61], [-9.53, 8.77, 37.41], [0.14, 4.02, 37.11], [-8.92, 10.35, 36.66], [0.75, 5.61, 36.37], [0.68, 0.74, 36.17], [-2.67, 3.75, 35.88], [-0.89, 5.88, 35.25], [3.45, 3.59, 35.12], [1.96, 4.77, 35.11], [-0.29, 3.13, 34.21], [-1.78, 4.31, 34.2], [-9.14, 9.82, 34.07], [-11.26, 8.06, 33.43], [-2.91, 3.26, 33.15], [0.92, 2.3, 32.95], [-1.11, 5.35, 32.66], [1.53, 3.88, 32.2], [-4.4, 3.03, 31.91], [-0.57, 2.07, 31.71], [-9.78, 8.97, 31.43], [-7.99, 11.1, 30.8], [2.19, 4.93, 30.7], [-3.22, 2.19, 30.67], [-1.59, 4.41, 29.6], [-8.82, 9.49, 29.73], [1.27, 3.4, 29.64], [-0.94, 1.66, 28.98], [-10.07, 8.48, 28.77], [-0.19, 3.52, 28.44], [-8.3, 10.6, 28.23], [0.29, 5.21, 27.69], [0.21, 0.49, 27.49], [-1.68, 3.67, 26.89], [0.61, 2.46, 27.09], [-1.32, 0.91, 26.28], [-2.74, 2.32, 26.35], [-4.47, 3.48, 26.14]], "largest_force_eV_per_A": 0.048}, "run_times": ["structure search with the learned potential PET-MAD and D3 (182 atoms): 328 s on 16 vCPUs (AMD EPYC).", "r²SCAN+rVV10 potentials and edges of a bulk crystal in our DFT code, 2 runs (2 to 14 atoms): 4 to 9 s each on 16 vCPUs (AMD EPYC, Intel Xeon).", "HSE06 band edges of a bulk crystal in our DFT code, 2 runs (2 to 14 atoms): 5 to 10 s each on 16 vCPUs (AMD EPYC).", "r²SCAN+rVV10 relaxation of a slab in our DFT code, 3 runs (70 to 182 atoms): 77 to 494 s each on 16 vCPUs (AMD EPYC).", "r²SCAN+rVV10 single point of a slab in our DFT code, 3 runs (70 to 182 atoms): 39 to 241 s each on 16 vCPUs (AMD EPYC)."]}